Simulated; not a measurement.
{"formula": "BeS", "space_group": "R3m", "property": "a calculation that gave no result", "of": {"calculation": "the study of a defect", "settings": {"put": "Cl", "on": "S", "light": true}}, "method": {"name": "the study of a defect, for the crystal as relaxed in r²SCAN", "program": "VASP 6.6.1"}, "notes": ["The remaining notes are on the crystal's structure and ground state.", "The gap in r²SCAN is typically 20 to 30% too narrow, by our tests."], "structure": {"cell": {"a": 3.442, "c": 168.76}, "sites": [["Be", "3a", 0, 0, 0], ["Be", "3a", 0, 0, 0.0334], ["Be", "3a", 0, 0, 0.0668], ["Be", "3a", 0, 0, 0.1168], ["Be", "3a", 0, 0, 0.1668], ["Be", "3a", 0, 0, 0.2167], ["Be", "3a", 0, 0, 0.2667], ["Be", "3a", 0, 0, 0.3167], ["Be", "3a", 0, 0, 0.3834], ["Be", "3a", 0, 0, 0.4335], ["Be", "3a", 0, 0, 0.4834], ["Be", "3a", 0, 0, 0.5334], ["Be", "3a", 0, 0, 0.5834], ["Be", "3a", 0, 0, 0.6334], ["Be", "3a", 0, 0, 0.6834], ["Be", "3a", 0, 0, 0.7501], ["Be", "3a", 0, 0, 0.8001], ["Be", "3a", 0, 0, 0.8501], ["Be", "3a", 0, 0, 0.9001], ["Be", "3a", 0, 0, 0.95], ["S", "3a", 0, 0, 0.0125], ["S", "3a", 0, 0, 0.0459], ["S", "3a", 0, 0, 0.0793], ["S", "3a", 0, 0, 0.1293], ["S", "3a", 0, 0, 0.1793], ["S", "3a", 0, 0, 0.2292], ["S", "3a", 0, 0, 0.2792], ["S", "3a", 0, 0, 0.3292], ["S", "3a", 0, 0, 0.396], ["S", "3a", 0, 0, 0.446], ["S", "3a", 0, 0, 0.4959], ["S", "3a", 0, 0, 0.5459], ["S", "3a", 0, 0, 0.5959], ["S", "3a", 0, 0, 0.6458], ["S", "3a", 0, 0, 0.6959], ["S", "3a", 0, 0, 0.7626], ["S", "3a", 0, 0, 0.8126], ["S", "3a", 0, 0, 0.8626], ["S", "3a", 0, 0, 0.9126], ["S", "3a", 0, 0, 0.9625]], "relaxed_in": "r²SCAN", "starting_structure": "a guess, made by putting other elements into another crystal's structure, and relaxing or resizing it with learned potentials"}, "ground_state": {"method": "r²SCAN", "program": "our DFT code", "energy_above_hull_meV_per_atom": 0, "magnetic_order": "none"}, "notes_on_the_results": {"notes": ["It was stopped before it finished."]}, "run_times": {"this_calculation": ["Our DFT code, r²SCAN single point (40 atoms, 49 k-points): 8 s on 16 vCPUs (Intel Xeon).", "Our DFT code, r²SCAN DFPT Γ-point phonons, permittivity and Born charges with their ground state (40 atoms, 49 k-points, 240-point k-mesh for the field's response in a reduced basis): 77 min on 16 vCPUs (Intel Xeon).", "Our DFT code, HSE06 single point with band energies (40 atoms, 49 k-points, bands at 1 k-point): 2.0 min on 32 vCPUs (Intel Xeon).", "Our DFT code, r²SCAN single point with band energies (40 atoms, 100 k-points, bands at 4 k-points): 27 s on 16 vCPUs (Intel Xeon).", "pydefect, finite-size charge corrections, 7 runs: 11 to 17 s each on 4 vCPUs, summing to 92 s."]}}